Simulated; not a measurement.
{"material": "amorphous Si₄₁Al₃₃Ta₂₆ oxynitride with 7% N", "family": "silicate, aluminate and oxynitride glasses", "design": {"Al": 33, "Mg": 0, "Sr": 0, "La": 0, "Y": 0, "Sc": 0, "Ta": 26, "Ti": 0, "nitrogen": 7}, "nominal_atomic_percent": {"Si": 14.14, "Al": 11.38, "Ta": 8.97, "O": 60.91, "N": 4.58}, "method": "One small cell of this glass, which a learned potential quenched from the melt. r²SCAN in the DFT code relaxed the atoms without spin, in a cell whose volume the potential had set, and HSE06 was run on the result. A gap lies between a cell's highest filled and lowest empty levels at Γ, so tail and defect states count. The formation energy is from the elements' crystals and O₂ and N₂ molecules, with no correction. The quench is many orders of magnitude faster than any real melt's, and the glass has no hydrogen or pores, so a deposited film may be denser or lighter. This composition may crystallise, unmix or lose nitrogen when it is really melted.", "check_against_measurements": "None of these values has been checked against measurements.", "atoms_in_the_cell": {"Al": 9, "N": 4, "O": 49, "Si": 12, "Ta": 7}, "shows_crystalline_order": false, "formation_energy_ev_per_atom": -2.804, "r2scan_gap_ev": 3.629, "hse06_gap_ev": 4.637, "relaxation": {"converged": true, "steps": 7, "energy_change_ev": -0.2, "largest_force_left_ev_per_angstrom": 0.048}, "structure_from_the_learned_potential": {"cubic_cell_side_angstrom": 10.542, "positions_angstrom": {"Al": [[1.979, 3.013, 8.745], [0.208, 5.312, 7.246], [1.426, 6.019, 9.905], [4.796, 4.391, 7.991], [6.115, 5.771, 0.08], [4.352, 9.637, 5.382], [5.304, 9.835, 2.501], [10.505, 0.451, 4.222], [7.014, 1.418, 1.305]], "N": [[9.051, 5.475, 7.942], [3.624, 0.655, 6.251], [10.341, 6.956, 9.903], [6.024, 1.503, 7.7]], "O": [[9.8, 7.1, 4.649], [1.607, 4.326, 3.165], [1.299, 4.681, 8.637], [9.907, 0.342, 5.903], [9.427, 10.317, 3.037], [2.021, 5.629, 0.912], [3.856, 0.319, 8.9], [4.753, 8.355, 3.228], [9.934, 2.221, 4.03], [8.507, 2.444, 6.905], [3.866, 5.506, 6.998], [4.111, 10.491, 1.376], [6.862, 6.968, 7.281], [6.788, 4.461, 1.021], [5.007, 5.081, 9.498], [1.627, 6.907, 3.246], [2.313, 7.252, 9.026], [7.938, 5.449, 5.433], [0.882, 9.42, 4.448], [3.719, 2.867, 8.033], [6.347, 6.295, 3.581], [9.274, 4.613, 0.046], [9.155, 9.361, 0.627], [2.324, 2.173, 10.3], [4.042, 2.508, 4.29], [6.499, 4.187, 7.179], [0.002, 4.535, 5.696], [8.823, 4.844, 2.644], [1.561, 9.737, 0.074], [0.716, 1.992, 8.095], [8.278, 7.909, 2.676], [5.958, 2.006, 2.527], [6.267, 0.968, 10.342], [8.425, 0.869, 8.928], [3.073, 8.309, 5.741], [10.312, 9.749, 8.364], [5.124, 0.166, 4.059], [8.416, 2.437, 1.312], [7.011, 10.15, 1.972], [6.775, 9.484, 8.514], [6.485, 2.339, 5.156], [7.556, 6.551, 9.956], [2.088, 2.988, 5.899], [5.841, 9.07, 6.058], [5.423, 6.975, 1.134], [1.684, 1.298, 4.197], [1.201, 6.736, 6.614], [4.632, 8.071, 8.079], [3.867, 5.772, 2.908]], "Si": [[7.645, 5.575, 7.005], [6.84, 0.537, 8.916], [6.932, 2.564, 6.692], [4.311, 1.299, 7.66], [5.459, 1.814, 4.005], [8.307, 4.036, 1.249], [6.115, 8.405, 7.485], [8.505, 9.41, 2.148], [2.902, 1.756, 5.191], [5.09, 6.842, 2.69], [8.977, 5.911, 9.614], [2.321, 5.631, 2.471]], "Ta": [[2.984, 0.453, 0.006], [3.144, 7.16, 7.36], [0.745, 3.331, 4.52], [8.244, 6.265, 3.727], [9.762, 1.055, 7.567], [10.497, 8.879, 9.969], [1.034, 7.69, 4.83]]}}, "structure_relaxed_by_dft": {"cubic_cell_side_angstrom": 10.542, "positions_angstrom": {"Al": [[1.986, 3.021, 8.767], [0.196, 5.323, 7.216], [1.421, 6.048, 9.895], [4.796, 4.414, 7.975], [6.099, 5.787, 0.067], [4.364, 9.621, 5.398], [5.305, 9.834, 2.51], [10.51, 0.456, 4.246], [7.024, 1.434, 1.335]], "N": [[9.049, 5.479, 7.937], [3.626, 0.658, 6.251], [10.334, 6.973, 9.888], [6.033, 1.482, 7.724]], "O": [[9.795, 7.144, 4.595], [1.591, 4.321, 3.11], [1.32, 4.697, 8.632], [9.97, 0.36, 5.954], [9.428, 10.279, 3.069], [2.046, 5.643, 0.885], [3.893, 0.305, 8.899], [4.762, 8.343, 3.227], [9.937, 2.212, 4.019], [8.52, 2.415, 6.93], [3.835, 5.499, 6.976], [4.11, 10.535, 1.404], [6.828, 6.946, 7.282], [6.792, 4.49, 1.018], [5.002, 5.096, 9.476], [1.651, 6.934, 3.214], [2.27, 7.314, 9.01], [7.936, 5.462, 5.42], [0.914, 9.426, 4.469], [3.726, 2.859, 8.031], [6.348, 6.268, 3.501], [9.274, 4.626, 0.038], [9.197, 9.389, 0.632], [2.398, 2.165, 10.322], [4.022, 2.516, 4.302], [6.508, 4.176, 7.184], [0.015, 4.52, 5.685], [8.832, 4.873, 2.633], [1.605, 9.742, 0.07], [0.72, 1.979, 8.169], [8.264, 7.866, 2.595], [5.961, 2.02, 2.555], [6.272, 0.959, 10.379], [8.404, 0.83, 8.945], [3.093, 8.297, 5.735], [10.283, 9.725, 8.395], [5.098, 0.16, 4.069], [8.425, 2.447, 1.311], [7.026, 10.156, 1.993], [6.73, 9.448, 8.565], [6.469, 2.309, 5.188], [7.538, 6.554, 9.931], [2.059, 2.984, 5.914], [5.859, 9.096, 6.091], [5.371, 6.99, 1.099], [1.678, 1.323, 4.183], [1.18, 6.752, 6.599], [4.615, 8.024, 8.067], [3.864, 5.76, 2.891]], "Si": [[7.649, 5.58, 6.995], [6.831, 0.499, 8.956], [6.945, 2.548, 6.712], [4.322, 1.305, 7.648], [5.444, 1.812, 4.025], [8.304, 4.047, 1.233], [6.097, 8.386, 7.504], [8.511, 9.396, 2.151], [2.883, 1.768, 5.203], [5.067, 6.838, 2.651], [8.964, 5.927, 9.612], [2.314, 5.629, 2.453]], "Ta": [[3.023, 0.44, 10.54], [3.119, 7.15, 7.353], [0.747, 3.331, 4.488], [8.218, 6.269, 3.704], [9.768, 1.034, 7.62], [10.535, 8.879, 9.99], [1.016, 7.68, 4.799]]}}, "run_times": ["a learned potential's quench at 7 K/ps in LAMMPS, 4 melts to a run, 4 runs (400 to 403 atoms): 3,583 to 3,800 s each on 4 vCPUs (AMD EPYC, Intel Xeon).", "a learned potential's quench of 6 small cells in LAMMPS (78 atoms): 289 s on 4 vCPUs (AMD EPYC).", "r²SCAN relaxation, 6 runs (78 to 81 atoms): 31 to 60 s each on 16 vCPUs (AMD EPYC, Intel Xeon).", "r²SCAN single point, 6 runs (78 to 81 atoms): 6 to 8 s each on 16 vCPUs (AMD EPYC).", "HSE06 single point, 6 runs (78 to 81 atoms): 12 to 31 s each on 16 vCPUs (AMD EPYC, Intel Xeon)."]}